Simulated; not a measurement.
{"material": "R-3 MgPSe₃(0001) on C2/c ZnSiO₃(100)", "family": "junctions of semiconductors and insulators", "design": {"substrate": "ZnSiO3", "film": "MgPSe3", "fit": 1}, "method": "One abrupt interface between two stoichiometric slabs in vacuum, at 0 K, with the film strained to the substrate. Indices are on the axes of each space group's standard setting. Each crystal was relaxed beforehand in r²SCAN+rVV10 in VASP. The learned potential PET-MAD ranked its faces and endings, and with D3 chose the arrangement, and but for magnetic metals and some other magnets set the film's thinning and inner displacements and each slab's far face, which DFT holds as they are. r²SCAN+rVV10 in our DFT code (PAW, 480 eV, dipole correction) relaxed up to 6 Å on each side of the interface, and the same atoms of each slab alone, for up to three pairs of endings. The values are those of the pair with the highest work of separation less the cost of its two cuts, which is the potential's less what the bare slabs gain in DFT. Band edges are those of the unstrained bulk crystals in HSE06, plus any spin–orbit shift from r²SCAN in VASP, lined up by the atoms' potentials in each slab's middle, and followed to the interface along any field there.", "check_against_measurements": {"summary": "The valence offsets were compared with published measurements on 103 pairs, whatever face was measured, and the conduction offsets on 40, many of them derived from measured gaps. They were 0.91 and 0.93 eV off (root mean square). Half of the valence offsets were within 0.38 eV, but 19 missed by over 1 eV, and the worst by 3.9 eV. Sorted afterwards, those with a face that is said to be made neutral by a partly filled plane, or with a warning of a field, did no better than predicting no change, and those with a gap of over 6 eV were about 1.2 eV off. The work and the dipole are unchecked. About a fifth of the library was added after this comparison: most of its magnets, ordered alloys and semimetals, every crystal of over 24 atoms, and those with Pr, Nd or a noble gas.", "properties": {"valence offset": {"bar": "missed, with a mean error in a change of 0.92 eV, against a bar of 0.35 and 1.76 for predicting no change", "least_change_taken_as_resolved": "0.95 eV"}, "conduction offset": {"bar": "missed, with a mean error in a change of 0.70 eV, against a bar of 0.35 and 1.42 for predicting no change", "least_change_taken_as_resolved": "0.95 eV"}}}, "known_limit": "Our DFT code often warns that a k-mesh, which is shifted off Γ, lacks the crystal's symmetry. For 107 bulk crystals with that warning, the HSE06 gaps were within 0.1 eV of VASP's. Its effect on the slabs is untested.", "warnings": ["Nothing tests how far the two crystals would react in time, or whether this interface could be grown. Other faces, endings or oxygen contents can give very different values."], "caution": "Some of these results are doubtful; see the notes after them.", "substrate": {"formula": "ZnSiO3", "space_group": "C2/c", "lattice_lengths_A": [9.714, 9.108, 5.284], "face": "(100)", "cells_in_the_ending": 1, "outer_planes_before_relaxing": "Zn₂, O₆ at 1.2 Å, Si₂ at 1.8 Å, Si₂ at 2.8 Å (the cut goes through a plane of Zn₄, and leaves it partly filled, with Zn₂)", "on_the_relaxed_bare_face": "each element's outermost atom lies at a depth of 0.0 Å for Zn, 0.2 Å for O and 1.0 Å for Si", "hse06_gap_eV": 5.55, "r2scan_rvv10_gap_without_spin_orbit_coupling_eV": 4.15, "spin_orbit_coupling_included": true, "bare_ionisation_energy_eV": 7.79, "bare_electron_affinity_eV": 2.24}, "film": {"formula": "MgPSe3", "space_group": "R-3", "lattice_lengths_A": [6.392, 6.392, 20.19], "face": "(0001)", "cells_in_the_ending": 1, "outer_planes_before_relaxing": "Se₃, P at 0.6 Å, Mg₂ at 1.7 Å, P at 2.8 Å", "on_the_relaxed_bare_face": "each element's outermost atom lies at a depth of 0.0 Å for Se, 0.6 Å for P and 1.8 Å for Mg", "note": "The lattice lengths are the unstrained crystal's, and the bare levels the strained film's.", "hse06_gap_eV": 3.0, "r2scan_rvv10_gap_without_spin_orbit_coupling_eV": 2.45, "spin_orbit_coupling_included": true, "bare_ionisation_energy_eV": 6.4, "bare_electron_affinity_eV": 3.4}, "fit": "3 cells of MgPSe₃(0001) on 2 of ZnSiO₃(100), with [10-10] along [01-1], in 96.3 Å² and 250 atoms; the film is strained by −4.5% and −5.0% in the plane and +3.2% along its normal", "values": {"valence_offset_eV": 0.55, "conduction_offset_eV": -2.0, "work_of_separation_J_per_m2": 0.48, "shortest_distance_across_A": 2.53, "interface_dipole_eV": -0.84, "alignment": "straddling (type I), with the lower conduction edge in MgPSe₃ and the higher valence edge in MgPSe₃"}, "standard_errors": {}, "definitions": {"valence_offset_eV": "The film's valence edge less the substrate's.", "conduction_offset_eV": "The film's conduction edge less the substrate's.", "work_of_separation_J_per_m2": "The energy to part the interface into two relaxed slabs, with the film still strained.", "shortest_distance_across_A": "The shortest distance between an atom of the substrate and one of the film.", "interface_dipole_eV": "How far joining raises the film's levels against the substrate's, from where a common vacuum level puts them."}, "search": ["the learned potential PET-MAD, with D3's dispersion, relaxed 32 placings, and has a work of separation of 0.55 J/m² for this one", "ZnSiO₃ ends, before relaxing and in one cell of its face, in Zn₂, O₆ at 1.2 Å, Si₂ at 1.8 Å, Si₂ at 2.8 Å (the cut goes through a plane of Zn₄, and leaves it partly filled, with Zn₂)", "MgPSe₃ ends, before relaxing and in one cell of its face, in Se₃, P at 0.6 Å, Mg₂ at 1.7 Å, P at 2.8 Å"], "other_endings": [], "bonding": "shortest distance across 2.53 Å (Se–Zn, the film's atom first); contacts within 1.17 times their covalent radii and 0.7 Å of both atoms' shortest: Se–Zn 3.1 per nm² at 2.53–2.82 Å", "structure": {"cell_A": [[5.284, 9.108, 0.0], [-5.284, 9.108, 0.0], [0.0, 0.0, 50.4]], "symbols": "Zn Zn O O O O O O Si Si Si Si O O O O O O Zn Zn Zn Zn O O O O O O Si Si Si Si O O O O O O Zn Zn Zn Zn O O O O O O Si Si Si Si O O O O O O Zn Zn Zn Zn O O O O O O Si Si Si Si O O O O O O Zn Zn Zn Zn O O O O O O Si Si Si Si O O O O O O Zn Zn Zn Zn O O O O O O Si Si Si Si O O O O O O Zn Zn Zn Zn O O O O O O Si Si Si Si O O O O O O Zn Zn Zn Zn O O O O O O Si Si Si Si O O O O O O Zn Zn Se Se Se P Mg Mg P Se Se Se Se Se Se P Mg Mg P Se Se Se Se Se Se P Mg Mg P Se Se Se Se Se Se P Mg Mg P Se Se Se Se Se Se P Mg Mg P Se Se Se Se Se Se P Mg Mg P Se Se Se Se Se Se P Mg Mg P Se Se Se Se Se Se P Mg Mg P Se Se Se Se Se Se P Mg Mg P Se Se Se", "substrate_atoms": 160, "positions_from_the_learned_potential_A": [[-0.11, 10.02, 6.88], [0.04, 15.67, 7.22], [0.85, 2.44, 7.21], [3.46, 6.56, 7.18], [-1.91, 9.93, 7.36], [0.7, 8.33, 7.41], [-1.24, 13.2, 7.5], [1.33, 5.0, 7.46], [0.3, 3.71, 7.94], [2.95, 5.25, 7.91], [-1.97, 9.9, 8.94], [0.71, 8.4, 9.05], [-0.45, 9.47, 9.51], [2.2, 8.81, 9.52], [0.36, 3.78, 9.58], [2.96, 5.3, 9.56], [-2.36, 11.28, 9.7], [0.28, 6.93, 9.61], [1.37, 5.46, 10.75], [-1.28, 12.66, 10.71], [1.35, 2.39, 10.71], [-1.31, 15.77, 10.68], [2.46, 6.9, 11.83], [-0.18, 11.31, 11.83], [-0.29, 14.43, 11.85], [-2.93, 12.89, 11.85], [0.68, 8.85, 12.02], [-1.96, 9.36, 12.02], [2.15, 8.33, 12.51], [-0.49, 9.88, 12.51], [-0.3, 14.44, 13.48], [-2.94, 12.89, 13.48], [1.17, 4.81, 13.97], [-1.47, 13.41, 13.97], [2.14, 8.34, 14.14], [-0.5, 9.88, 14.14], [-0.61, 15.87, 14.16], [-3.25, 11.46, 14.16], [-2.16, 10.05, 15.26], [0.48, 8.16, 15.26], [3.12, 6.95, 15.26], [0.48, 2.15, 15.26], [-1.08, 11.46, 16.36], [1.56, 6.76, 16.36], [-3.83, 9.88, 16.38], [4.09, 8.34, 16.38], [2.42, 4.3, 16.55], [-0.22, 13.92, 16.55], [-1.39, 12.89, 17.04], [1.25, 5.33, 17.04], [-3.84, 9.88, 18.01], [4.09, 8.33, 18.01], [-2.37, 9.36, 18.5], [0.27, 8.85, 18.5], [-1.39, 12.87, 18.67], [1.24, 5.31, 18.67], [1.15, 2.21, 18.68], [3.79, 6.89, 18.65], [-0.39, 14.62, 19.79], [-3.03, 12.73, 19.8], [-0.39, 11.54, 19.85], [2.25, 6.7, 19.76], [0.69, 6.93, 20.8], [-1.99, 11.27, 20.9], [-2.07, 14.41, 20.85], [0.64, 3.8, 20.97], [4.17, 8.87, 21.01], [-3.78, 9.3, 21.01], [0.37, 8.33, 21.52], [-2.33, 9.81, 21.5], [-2.0, 14.63, 22.47], [0.68, 3.81, 22.6], [-0.5, 14.28, 22.95], [2.24, 4.32, 23.07], [0.34, 8.32, 23.15], [-2.27, 9.83, 23.13], [2.82, 6.92, 22.96], [0.77, 2.4, 23.33], [2.14, 8.4, 23.83], [-2.03, 11.7, 23.53], [-0.11, 0.92, 6.88], [0.04, 6.56, 7.22], [0.85, 11.55, 7.21], [-1.83, 6.56, 7.18], [3.38, 9.93, 7.36], [-4.59, 8.33, 7.41], [-1.24, 4.09, 7.5], [1.33, 14.11, 7.46], [0.3, 12.82, 7.94], [-2.33, 5.25, 7.91], [3.31, 9.9, 8.94], [-4.58, 8.4, 9.05], [4.83, 9.47, 9.51], [-3.08, 8.81, 9.52], [0.36, 12.88, 9.58], [-2.33, 5.3, 9.56], [2.93, 11.28, 9.7], [0.28, 16.04, 9.61], [1.37, 14.57, 10.75], [-1.28, 3.56, 10.71], [1.35, 11.49, 10.71], [-1.31, 6.66, 10.68], [-2.83, 6.9, 11.83], [-0.18, 2.2, 11.83], [-0.29, 5.33, 11.85], [2.35, 12.89, 11.85], [-4.6, 8.85, 12.02], [3.32, 9.36, 12.02], [-3.14, 8.33, 12.51], [4.79, 9.88, 12.51], [-0.3, 5.33, 13.48], [2.35, 12.89, 13.48], [1.17, 13.92, 13.97], [-1.47, 4.3, 13.97], [-3.14, 8.34, 14.14], [4.78, 9.88, 14.14], [-0.61, 6.76, 14.16], [2.04, 11.46, 14.16], [3.12, 10.05, 15.26], [0.48, 17.27, 15.26], [-2.16, 6.95, 15.26], [0.48, 11.26, 15.26], [-1.08, 2.35, 16.36], [-3.72, 6.76, 16.36], [1.45, 9.88, 16.38], [-1.19, 8.34, 16.38], [2.42, 13.41, 16.55], [-0.22, 4.81, 16.55], [-1.39, 3.78, 17.04], [1.25, 14.44, 17.04], [1.45, 9.88, 18.01], [-1.2, 8.33, 18.01], [2.91, 9.36, 18.5], [-5.01, 8.85, 18.5], [-1.39, 3.79, 18.67], [1.26, 14.43, 18.67], [1.14, 11.31, 18.7], [-1.52, 6.9, 18.69], [-0.41, 5.52, 19.81], [2.24, 12.73, 19.85], [-0.37, 2.44, 19.8], [-3.03, 6.68, 19.86], [0.65, 15.99, 20.86], [3.35, 11.33, 20.86], [-2.04, 5.27, 20.96], [0.56, 12.89, 20.97], [-1.13, 8.79, 21.03], [1.52, 9.41, 21.09], [0.32, 17.39, 21.6], [3.02, 9.91, 21.53], [-2.05, 5.26, 22.62], [0.51, 13.03, 22.62], [-0.57, 4.69, 23.12], [2.05, 13.33, 23.08], [0.29, 17.46, 23.19], [3.06, 9.98, 23.17], [-2.34, 6.67, 23.27], [-0.14, 11.79, 23.4], [-1.49, 8.2, 23.78], [-0.32, 0.94, 23.69], [-0.8, 12.25, 43.51], [-2.6, 9.15, 43.52], [0.99, 9.15, 43.52], [-0.8, 10.18, 42.86], [2.72, 10.18, 41.75], [0.96, 7.14, 41.74], [-0.8, 10.18, 40.63], [-0.81, 8.11, 39.98], [0.99, 11.21, 39.98], [-2.6, 11.21, 39.98], [0.96, 9.21, 36.61], [4.45, 9.14, 36.61], [2.76, 12.18, 36.61], [0.96, 7.14, 35.96], [-0.8, 10.18, 34.85], [2.72, 10.17, 34.84], [0.96, 13.21, 33.73], [0.96, 11.14, 33.08], [-2.52, 11.2, 33.08], [-0.83, 8.17, 33.08], [2.72, 12.24, 29.7], [0.91, 9.14, 29.69], [4.52, 9.12, 29.71], [2.72, 10.17, 29.07], [0.96, 13.19, 27.91], [-0.77, 10.23, 27.93], [2.68, 10.21, 26.86], [2.72, 8.1, 26.25], [-0.76, 2.07, 26.18], [0.93, 11.19, 26.07], [4.49, 9.21, 43.51], [2.69, 6.11, 43.52], [0.99, 15.22, 43.52], [-0.8, 16.25, 42.86], [-2.57, 7.14, 41.75], [0.96, 13.22, 41.74], [-0.8, 16.25, 40.63], [-0.81, 14.18, 39.98], [-4.29, 8.17, 39.98], [2.69, 8.18, 39.98], [0.96, 15.28, 36.61], [-0.83, 6.11, 36.61], [-2.52, 9.14, 36.61], [0.96, 13.21, 35.96], [-0.8, 16.25, 34.85], [-2.56, 7.14, 34.84], [-4.32, 10.18, 33.73], [-4.32, 8.11, 33.08], [2.76, 8.17, 33.08], [-0.83, 14.24, 33.08], [-2.55, 9.22, 29.69], [0.94, 15.19, 29.74], [-0.76, 6.1, 29.75], [-2.56, 7.13, 29.1], [-4.33, 10.13, 27.94], [-0.74, 16.2, 27.98], [-2.6, 7.08, 26.88], [-2.55, 5.04, 26.2], [-0.81, 8.17, 26.27], [-4.35, 8.12, 26.18], [-0.8, 6.18, 43.51], [2.69, 12.19, 43.52], [0.99, 3.08, 43.52], [-0.8, 4.11, 42.86], [-2.57, 13.21, 41.75], [-4.32, 10.18, 41.74], [-0.8, 4.11, 40.63], [-0.81, 2.04, 39.98], [0.99, 5.14, 39.98], [-2.6, 5.14, 39.98], [0.96, 3.13, 36.61], [-0.83, 12.18, 36.61], [2.76, 6.1, 36.61], [-4.32, 10.17, 35.96], [-0.8, 4.1, 34.85], [-2.56, 13.21, 34.84], [0.96, 7.14, 33.73], [0.96, 5.07, 33.08], [-2.52, 5.13, 33.08], [-0.83, 2.1, 33.08], [2.74, 6.17, 29.72], [0.92, 3.05, 29.69], [-0.76, 12.19, 29.7], [-2.57, 13.21, 29.06], [0.96, 7.09, 27.99], [-0.79, 4.12, 27.95], [-2.56, 13.27, 26.84], [-2.56, 11.19, 26.19], [-0.77, 14.27, 26.18], [0.92, 5.15, 26.19]], "relaxed_positions_A": [[-0.11, 10.02, 6.88], [0.04, 15.67, 7.22], [0.85, 2.44, 7.21], [3.46, 6.56, 7.18], [-1.91, 9.93, 7.36], [0.7, 8.33, 7.41], [-1.24, 13.2, 7.5], [1.33, 5.0, 7.46], [0.3, 3.71, 7.94], [2.95, 5.25, 7.91], [-1.97, 9.9, 8.94], [0.71, 8.4, 9.05], [-0.45, 9.47, 9.51], [2.2, 8.81, 9.52], [0.36, 3.78, 9.58], [2.96, 5.3, 9.56], [-2.36, 11.28, 9.7], [0.28, 6.93, 9.61], [1.37, 5.46, 10.75], [-1.28, 12.66, 10.71], [1.35, 2.39, 10.71], [-1.31, 15.77, 10.68], [2.46, 6.9, 11.83], [-0.18, 11.31, 11.83], [-0.29, 14.43, 11.85], [-2.93, 12.89, 11.85], [0.68, 8.85, 12.02], [-1.96, 9.36, 12.02], [2.15, 8.33, 12.51], [-0.49, 9.88, 12.51], [-0.3, 14.44, 13.48], [-2.94, 12.89, 13.48], [1.17, 4.81, 13.97], [-1.47, 13.41, 13.97], [2.14, 8.34, 14.14], [-0.5, 9.88, 14.14], [-0.61, 15.87, 14.16], [-3.25, 11.46, 14.16], [-2.16, 10.05, 15.26], [0.48, 8.16, 15.26], [3.12, 6.95, 15.26], [0.48, 2.15, 15.26], [-1.08, 11.46, 16.36], [1.56, 6.76, 16.36], [-3.83, 9.88, 16.38], [4.09, 8.34, 16.38], [2.42, 4.3, 16.55], [-0.22, 13.92, 16.55], [-1.39, 12.89, 17.04], [1.25, 5.33, 17.04], [-3.84, 9.88, 18.01], [4.09, 8.33, 18.01], [-2.37, 9.36, 18.5], [0.27, 8.85, 18.5], [-1.39, 12.87, 18.68], [1.24, 5.31, 18.67], [1.16, 2.21, 18.69], [3.79, 6.89, 18.66], [-0.4, 14.62, 19.77], [-3.05, 12.74, 19.77], [-0.4, 11.54, 19.84], [2.24, 6.71, 19.75], [0.69, 6.93, 20.81], [-2.0, 11.28, 20.94], [-2.07, 14.43, 20.86], [0.63, 3.8, 20.97], [4.13, 8.84, 21.03], [-3.81, 9.31, 21.01], [0.35, 8.34, 21.51], [-2.36, 9.8, 21.49], [-2.0, 14.62, 22.48], [0.67, 3.81, 22.6], [-0.5, 14.24, 22.97], [2.24, 4.31, 23.06], [0.33, 8.31, 23.14], [-2.31, 9.83, 23.13], [2.84, 6.89, 23.05], [0.74, 2.41, 23.35], [2.13, 8.4, 23.81], [-1.99, 11.71, 23.4], [-0.11, 0.92, 6.88], [0.04, 6.56, 7.22], [0.85, 11.55, 7.21], [-1.83, 6.56, 7.18], [3.38, 9.93, 7.36], [-4.59, 8.33, 7.41], [-1.24, 4.09, 7.5], [1.33, 14.11, 7.46], [0.3, 12.82, 7.94], [-2.33, 5.25, 7.91], [3.31, 9.9, 8.94], [-4.58, 8.4, 9.05], [4.83, 9.47, 9.51], [-3.08, 8.81, 9.52], [0.36, 12.88, 9.58], [-2.33, 5.3, 9.56], [2.93, 11.28, 9.7], [0.28, 16.04, 9.61], [1.37, 14.57, 10.75], [-1.28, 3.56, 10.71], [1.35, 11.49, 10.71], [-1.31, 6.66, 10.68], [-2.83, 6.9, 11.83], [-0.18, 2.2, 11.83], [-0.29, 5.33, 11.85], [2.35, 12.89, 11.85], [-4.6, 8.85, 12.02], [3.32, 9.36, 12.02], [-3.14, 8.33, 12.51], [4.79, 9.88, 12.51], [-0.3, 5.33, 13.48], [2.35, 12.89, 13.48], [1.17, 13.92, 13.97], [-1.47, 4.3, 13.97], [-3.14, 8.34, 14.14], [4.78, 9.88, 14.14], [-0.61, 6.76, 14.16], [2.04, 11.46, 14.16], [3.12, 10.05, 15.26], [0.48, 17.27, 15.26], [-2.16, 6.95, 15.26], [0.48, 11.26, 15.26], [-1.08, 2.35, 16.36], [-3.72, 6.76, 16.36], [1.45, 9.88, 16.38], [-1.19, 8.34, 16.38], [2.42, 13.41, 16.55], [-0.22, 4.81, 16.55], [-1.39, 3.78, 17.04], [1.25, 14.44, 17.04], [1.45, 9.88, 18.01], [-1.2, 8.33, 18.01], [2.91, 9.36, 18.5], [-5.01, 8.85, 18.5], [-1.39, 3.79, 18.68], [1.26, 14.42, 18.68], [1.14, 11.3, 18.71], [-1.51, 6.91, 18.7], [-0.42, 5.52, 19.79], [2.23, 12.72, 19.82], [-0.38, 2.44, 19.79], [-3.04, 6.68, 19.84], [0.65, 15.98, 20.86], [3.35, 11.33, 20.85], [-2.04, 5.29, 20.97], [0.57, 12.87, 20.97], [-1.16, 8.77, 21.03], [1.49, 9.43, 21.08], [0.3, 17.38, 21.59], [3.0, 9.91, 21.51], [-2.05, 5.26, 22.62], [0.54, 13.01, 22.61], [-0.56, 4.72, 23.12], [2.06, 13.32, 23.09], [0.28, 17.45, 23.19], [3.04, 9.98, 23.16], [-2.35, 6.64, 23.32], [-0.1, 11.75, 23.4], [-1.51, 8.2, 23.75], [-0.33, 0.94, 23.64], [-0.81, 12.26, 43.53], [-2.61, 9.16, 43.53], [0.98, 9.16, 43.53], [-0.81, 10.19, 42.88], [2.71, 10.19, 41.76], [0.95, 7.15, 41.75], [-0.81, 10.19, 40.65], [-0.82, 8.12, 40.0], [0.98, 11.22, 40.0], [-2.61, 11.22, 39.99], [0.96, 9.22, 36.63], [4.44, 9.15, 36.63], [2.75, 12.19, 36.63], [0.96, 7.15, 35.98], [-0.81, 10.18, 34.86], [2.71, 10.18, 34.86], [0.95, 13.22, 33.75], [0.95, 11.15, 33.09], [-2.53, 11.21, 33.09], [-0.84, 8.18, 33.1], [2.71, 12.24, 29.71], [0.9, 9.15, 29.7], [4.51, 9.12, 29.72], [2.71, 10.17, 29.08], [0.94, 13.19, 27.91], [-0.79, 10.23, 27.92], [2.67, 10.22, 26.85], [2.7, 8.1, 26.25], [-0.78, 2.07, 26.17], [0.92, 11.2, 26.06], [4.48, 9.22, 43.53], [2.68, 6.12, 43.53], [0.98, 15.23, 43.53], [-0.81, 16.26, 42.88], [-2.58, 7.15, 41.76], [0.95, 13.23, 41.75], [-0.81, 16.26, 40.65], [-0.82, 14.19, 40.0], [-4.3, 8.18, 40.0], [2.68, 8.19, 39.99], [0.96, 15.29, 36.63], [-0.84, 6.12, 36.63], [-2.53, 9.15, 36.63], [0.96, 13.22, 35.98], [-0.81, 16.26, 34.86], [-2.57, 7.15, 34.86], [-4.33, 10.19, 33.75], [-4.33, 8.12, 33.09], [2.75, 8.18, 33.09], [-0.84, 14.25, 33.1], [-2.56, 9.22, 29.71], [0.93, 15.19, 29.75], [-0.77, 6.09, 29.76], [-2.57, 7.13, 29.1], [-4.34, 10.14, 27.94], [-0.76, 16.2, 27.97], [-2.62, 7.08, 26.87], [-2.57, 5.03, 26.19], [-0.81, 8.17, 26.26], [-4.36, 8.13, 26.18], [-0.81, 6.19, 43.53], [2.68, 12.2, 43.53], [0.98, 3.08, 43.53], [-0.81, 4.12, 42.88], [-2.58, 13.22, 41.76], [-4.33, 10.19, 41.75], [-0.81, 4.11, 40.65], [-0.82, 2.05, 40.0], [0.98, 5.14, 40.0], [-2.61, 5.15, 39.99], [0.96, 3.14, 36.63], [-0.84, 12.19, 36.63], [2.75, 6.11, 36.63], [-4.33, 10.18, 35.98], [-0.81, 4.11, 34.86], [-2.57, 13.22, 34.86], [0.95, 7.15, 33.75], [0.95, 5.08, 33.09], [-2.53, 5.14, 33.09], [-0.84, 2.11, 33.1], [2.73, 6.17, 29.73], [0.91, 3.06, 29.7], [-0.77, 12.18, 29.71], [-2.58, 13.21, 29.07], [0.94, 7.1, 27.99], [-0.8, 4.12, 27.94], [-2.57, 13.26, 26.83], [-2.58, 11.17, 26.18], [-0.78, 14.27, 26.16], [0.9, 5.15, 26.18]], "largest_force_eV_per_A": 0.067}, "notes_on_the_results": {"warnings": ["ZnSiO₃'s bare levels, and so the dipole, are those of its partly filled plane, and may be far from a real surface's. So may the line-up, where the crystals hardly bond.", "The joined cell has rearranged, moving an atom of Zn in ZnSiO₃ by 1.9 Å, and another search could end elsewhere.", "Alone, the slab of ZnSiO₃ has rearranged, moving an atom of Zn by 2.0 Å, much as in the joined cell. Its bare levels are that slab's, and the work is measured against it."]}, "run_times": ["structure search with the learned potential PET-MAD and D3 (250 atoms): 1,448 s on 16 vCPUs (AMD EPYC).", "r²SCAN+rVV10 potentials and edges of a bulk crystal in our DFT code, 2 runs (10 to 20 atoms): 7 s each on 16 vCPUs (AMD EPYC).", "HSE06 band edges of a bulk crystal in our DFT code, 2 runs (10 to 20 atoms): 13 to 19 s each on 16 vCPUs (AMD EPYC, Intel Xeon).", "r²SCAN+rVV10 relaxation of a slab in our DFT code, 3 runs (90 to 250 atoms): 75 to 1,355 s each on 16 vCPUs (AMD EPYC, Intel Xeon).", "r²SCAN+rVV10 single point of a slab in our DFT code, 3 runs (90 to 250 atoms): 35 to 231 s each on 16 vCPUs (AMD EPYC)."]}